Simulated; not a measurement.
{"formula": "SbP3O9", "space_group": "C222_1", "property": "lattice thermal conductivity", "of": {"temperature_K": 300}, "method": {"name": "harmonic phonons by finite displacements in r²SCAN", "program": "Our DFT code for the forces and phonopy 4.13 for the interpolation, with our own scripts for the force constants and sums", "known_error": "In our tests of r²SCAN, 11 of 136 crystals with a measured structure had an imaginary mode, and in 7 crystals whose lowest mode was at 20i to 73i cm⁻¹, VASP's lay within 9 cm⁻¹ of it."}, "notes": ["Wavevectors q are in the reciprocal axes of the conventional cell. After ≡ comes the shortest equivalent one.", "The values leave out spin–orbit coupling.", "The remaining notes are on the crystal's structure and ground state.", "The gap in r²SCAN is typically 20 to 30% too narrow, by our tests.", "With spin–orbit coupling a gap in r²SCAN is usually too narrow, so it needn't be nearer the real one than the gap without."], "values": {"conductivity_W_per_m_K": null}, "structure": {"cell": {"a": 8.684, "b": 11.261, "c": 7.062}, "sites": [["Sb", "4a", 0.1589, 0, 0], ["P", "4a", 0.7316, 0, 0], ["P", "8c", 0.0174, 0.325, 0.4577], ["O", "4b", 0, 0.3778, 0.25], ["O", "8c", 0.0056, 0.1964, 0.0303], ["O", "8c", 0.119, 0.3942, 0.94], ["O", "8c", 0.1674, 0.3747, 0.5334], ["O", "8c", 0.1819, 0.0279, 0.6777]], "relaxed_in": "r²SCAN", "starting_structure": "a guess, made by putting other elements into another crystal's structure, and relaxing or resizing it with learned potentials"}, "ground_state": {"method": "r²SCAN", "program": "our DFT code", "energy_above_hull_meV_per_atom": 9, "magnetic_order": "none"}, "notes_on_the_results": {"notes": ["No conductivity was calculated, since the Boltzmann equation needs every phonon to be real.", "There are imaginary modes at 1 of the 6 wavevectors that were calculated. The lowest calculated mode is 31i cm⁻¹ at the zone-boundary point q = (1, 0, 0) ≡ (0, 1, 0). It has 61% of its kinetic energy on O, 26% on P and 13% on Sb. O moves furthest. So the crystal would distort at 0 K, unless zero-point motion prevents it. Heat can make such a structure stable, which harmonic phonons can't show. The interpolation between the waves goes down to 41i cm⁻¹, which may be its own error.", "The remaining notes are on the crystal's structure and ground state.", "An estimate puts this formula's other structure higher. It rests on a stored DFT result in our DFT code's r²SCAN+rVV10, shifted by a fit to the scale of our DFT code's r²SCAN. Only the shift depends on a structure that a learned potential relaxed."]}, "run_times": {"this_property": ["Our DFT code, r²SCAN single point, 43 runs (26 atoms, 32 k-points): 19 to 49 s each on 4 vCPUs (Intel Xeon), summing to 22 min.", "Our DFT code, r²SCAN single point, 139 runs (52 atoms, 16 k-points): 9 to 64 s each on 16 vCPUs, summing to 37 min.", "Our DFT code, r²SCAN DFPT permittivity and Born charges with their ground state (26 atoms, 32 k-points, further k-points of its own for the field's response): 28 s on 16 vCPUs (Intel Xeon).", "phonopy, phonon spectrum and thermal properties from given force constants (26 atoms): 4 s on 4 vCPUs (AMD EPYC).", "phonopy, phonon density of states from given force constants (26 atoms): 2 s on 4 vCPUs (AMD EPYC).", "Together these used 11 vCPU-hours."]}}